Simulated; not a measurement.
{"reaction": "TiHI3 + H2 → TiH2I2 + HI", "what": "Hydrogenolysis in the gas: one H of H2 takes the place of I on Ti, and that leaves with the other.", "about": "One reaction of two uncharged molecules in the gas. The first is a precursor for atomic layer or chemical vapour deposition, a fragment of one or the product of its earlier exchanges, and the other a co-reactant, etchant, by-product or radical that it may meet. Such reactions run where doses overlap, and are only analogues of those on a surface. The reaction was listed by rule, so the same pair may react faster in another way, and its molecules may never have been made. Each is taken as a monomer, though some, such as BH3 and many of Al's, dimerise. Formulas show which atoms are joined, and no multiple bonds.", "method": {"program": "PySCF 2.15.1, in Gaussian basis sets with density fitting. Elements beyond Kr have scalar-relativistic core potentials, and lighter ones no relativity.", "search": "The learned potential OrbMol-v2 searched each molecule's shapes, conformers and spins. It sought the path from random guesses with the bonds half made, and by drawing the free molecules together, and followed each saddle down on both sides. Isomers of one complex are taken to interconvert freely.", "structures": "The lowest few forms of each molecule and the lowest path's saddles were relaxed in ωB97X-D3(BJ), in def2-TZVP with def2-SVP on C and H. So were that path's intermediates, and the reactants' complex and the deepest one where the potential binds them by over 34 kJ/mol, in one whole spin. That functional also gave the harmonic vibrations (by finite differences), the dipoles, the Mayer bond orders and the Hirshfeld charges, whose free atoms are spherical, spin-restricted Hartree–Fock ones.", "energies": "Single points on those structures in def2-TZVPD, with no counterpoise correction. ωB97M-V is the main method, and each molecule has the spin that is lowest in it. Open shells are unrestricted, and so is a singlet saddle, pair's complex or molecule with a partly filled d shell, where ωB97X-D3(BJ) finds that lower. Those states were tested for stability only in that functional, from which the others start. The d⁰ molecules of Cr, Ru and Os were tested too, unless a doubt says otherwise, but are taken as open shells only where all four functionals prefer that by 8 kJ/mol or more, since exact exchange favours it. Other singlet molecules are restricted and untested. r²SCAN has no exact exchange, and usually puts barriers too low. Spin–orbit coupling is left out, but for the levels of free O, OH and halogen atoms, which are from separate first-order PBE0 runs in our DFT code.", "CCSD(T)": "On restricted Hartree–Fock orbitals with a frozen core, in def2-TZVPP, plus MP2's change on going to def2-QZVPP. It isn't extrapolated to a complete basis. Transition metals' outer s and p shells, and the d shells of Ga to Br and In to I, are correlated in these valence bases with no counterpoise correction, which overbinds their saddles and complexes (by up to 26 kJ/mol, or 39%, in a few tests in MP2).", "thermal_terms": "Ideal gases at 1 bar, of rigid rotors with unscaled harmonic vibrations, each in one conformer. The entropy of modes under about 100 cm⁻¹ is damped by Grimme's formula. All the methods share these terms.", "rates": "Transition-state theory from the free reactants over each saddle, with Eckart's tunnelling. That is in series with their meeting, as hard spheres 5 Å across, and with the products' parting, by detailed balance with such a meeting (or for a single product, with its falling apart at kT/h). They're forward rates, in the limit of high pressure, with any complex in a steady state. An error of 10 kJ/mol changes one eightfold at 300 °C. The shared entropies' error can be tenfold too, and isn't in the spread."}, "known_errors": ["Against measurements on small molecules, ωB97M-V missed three of our five marks. Its reaction enthalpies are off by 7 kJ/mol on average (8%) in 27 cases with no transition metal, which passed, and by 20 (24%) in 14 with one, which missed. Its 16 rates of abstraction are off threefold on average, which passed. Its 12 other rates are off twentyfold, and their changes between like cases by 106%, which missed. The worst are its only two of transition metals: Ti(NMe2)4 with NH3 is ten million times too slow, for no known reason, and Fe(CO)4 with H2, which changes spin, 20,000 times too fast. Its 20 activation energies are off by 7 kJ/mol (42%), which missed. In that order CCSD(T), which lacks that Ti case, is off by 6%, 16%, elevenfold, eightfold and 21%. Four more cases have no calculated rate. Nearly all the rates are of silanes and germanes, and none is of Mo, W, Ru, Rh or Ir, nor of an exchange between centres, a silylation, an addition to an oxo or a transfer of O.", "In 47 random cases with a rate, most of them small, a separate search from other random starts gave one over ten times higher in 1 (2%), by 300,000 times, and over ten times lower in 2.", "DFT refines only the potential's lowest saddle for a stage, unless that fails. "], "molecules": {"TiHI3": {"spin": "singlet", "reacting_bonds": ["Ti–I 2.49 Å, order 1.28"], "dipole_D": 0.35, "symmetry_number": 3}, "H2": {"spin": "singlet", "reacting_bonds": ["H–H 0.76 Å, order 1.00"], "dipole_D": 0.0, "symmetry_number": 2}, "TiH2I2": {"spin": "singlet", "reacting_bonds": ["Ti–H 1.67 Å, order 0.98"], "dipole_D": 0.07, "symmetry_number": 2}, "HI": {"spin": "singlet", "reacting_bonds": ["H–I 1.61 Å, order 0.99"], "dipole_D": 0.51, "symmetry_number": 1}}, "reaction_enthalpy_at_298_K_kJ_mol": {"ωB97M-V": 164.2, "PW6B95-D3(BJ)": 184.3, "PBE0-D3(BJ)": 181.4, "r²SCAN-D4": 192.1, "CCSD(T)": 191.0, "range": "27.9 kJ/mol, 15% of their mean size", "signs": "agree"}, "of_which_zero_point_kJ_mol": 0.3, "reaction_entropy_at_298_K_J_mol_K": 37.0, "ωB97M-V_reaction_free_energy_at_1_bar_kJ_mol": {"100 °C": 149.9, "200 °C": 145.5, "300 °C": 141.2, "400 °C": 136.8}, "paths": [{"whole_spin": "singlet", "tries": 64, "path": "The lowest found. A lower one may exist.", "stages": [{"no_barrier": "On the potential the free products can fall together into the reactants' complex with no barrier. ωB97X-D3(BJ) single points at 22 places on that approach, from +1 to -198 kJ/mol over those molecules in their lowest spins, show none over 4 kJ/mol, though one between two of them wouldn't show, and that functional and basis tend to bind more than ωB97M-V does."}]}], "rates": {"no_saddle": "The methods enter only by the reaction's free energy, so their agreement says nothing of the rate's error.", "°C": [100, 200, 300, 400], "log10_rate_constant_cm3_per_molecule_and_s": {"ωB97M-V": [-30.6, -25.6, -22.4, -20.1], "PW6B95-D3(BJ)": [-33.4, -27.9, -24.2, -21.7], "PBE0-D3(BJ)": [-33.0, -27.5, -24.0, -21.5], "r²SCAN-D4": [-34.5, -28.7, -25.0, -22.3], "CCSD(T)": [-34.4, -28.6, -24.8, -22.2], "range": [3.9, 3.1, 2.6, 2.2]}, "ωB97M-V_log10_chance_per_collision": [-21.8, -16.9, -13.7, -11.4], "ωB97M-V_limited_at_300_°C_by": "the products' parting, so this is only a ceiling, and the need to line up can make the real rate far lower"}, "doubts": ["Some of these results are doubtful; see the notes after them."], "notes_on_the_results": {"doubts": ["In DFT a singlet complex of the two, or a descent from their saddle, relaxed to a form with a new H–H bond, which isn't listed. So the pair may lose H2 instead of giving these products."]}, "run_times": ["search over shapes, conformers and spins, with the learned potential OrbMol-v2, 4 runs (2 to 5 atoms): 7 to 16 s each on 4 vCPUs (AMD EPYC, Intel Xeon).", "ωB97X-D3(BJ) relaxations and vibrations, and single points in four functionals, in PySCF, 2 runs (5 atoms): 125 to 229 s each on 8 vCPUs (AMD EPYC).", "ωB97X-D3(BJ) relaxations and vibrations, and single points in four functionals, in PySCF, 2 runs (2 atoms): 8 to 11 s each on 4 vCPUs (AMD EPYC).", "search for a reaction's path, with the learned potential OrbMol-v2 (7 atoms): 158 s on 16 vCPUs (AMD EPYC).", "ωB97X-D3(BJ) single points along a path, in PySCF (7 atoms): 568 s on 8 vCPUs (Intel Xeon).", "ωB97X-D3(BJ) relaxation of a complex, in PySCF (7 atoms): 875 s on 8 vCPUs (AMD EPYC).", "CCSD(T) in a triple-zeta basis, and MP2 in that and a quadruple-zeta one, in PySCF (5 atoms): 695 s on 16 vCPUs (Intel Xeon).", "CCSD(T) in a triple-zeta basis, and MP2 in that and a quadruple-zeta one, in PySCF, 2 runs (2 atoms): 4 to 5 s each on 4 vCPUs (AMD EPYC).", "CCSD(T) in a triple-zeta basis, and MP2 in that and a quadruple-zeta one, in PySCF (5 atoms): 280 s on 8 vCPUs (Intel Xeon)."]}